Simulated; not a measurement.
{"formula": "SnF3", "space_group": "C2/c", "property": "elastic stiffness", "method": {"name": "r²SCAN, from the stresses under strains of about 1% with the atoms relaxed, at 0 K", "program": "dft", "known_error": "In our tests of r²SCAN on semiconductors and insulators without moments, the bulk modulus was typically 6% from the measured one (167 crystals), and the shear modulus 4%, mostly too high (57)."}, "notes": ["The constants are the independent ones, in Voigt's notation, with x along a and y in the plane of a and b.", "The first three moduli are a polycrystal's, as Hill's means of Reuss's and Voigt's bounds, and they give the sound speeds and the Debye temperature. The hydrostatic bulk modulus is a single crystal's, in the limit of zero pressure. The minimum conductivity is Cahill's estimate of what vibrations alone would carry in the same solid fully disordered, at high temperature, and isn't the crystal's.", "An elastically stable crystal can still have unstable vibrations.", "The values leave out spin–orbit coupling.", "The remaining notes are on the crystal's structure and ground state.", "The gap of a halide in r²SCAN is typically 25 to 35% too narrow, by our tests."], "caution": "Some of these results are doubtful; see the notes after them.", "values": {"bulk_modulus_GPa": 14.1, "shear_modulus_GPa": 14.8, "young_modulus_GPa": 32.9, "poisson_ratio": 0.11, "elastically_stable": true, "elastic_constants_GPa": {"C11": 42.5, "C12": 1.8, "C13": 4.3, "C22": 32.8, "C23": 12.0, "C33": 24.8, "C44": 23.7, "C55": 33.5, "C66": 15.2, "C15": -6.4, "C25": 14.7, "C35": 11.5, "C46": 14.9}, "density_g_per_cm3": 4.64, "hydrostatic_bulk_modulus_GPa": 13.1, "bulk_modulus_bounds_GPa": [13.1, 15.1], "shear_modulus_bounds_GPa": [9.6, 19.9], "universal_anisotropy_index": 5.5, "bulk_over_shear_modulus": 0.95, "young_moduli_along_x_y_z_GPa": [39.0, 23.9, 18.3], "linear_compressibilities_along_x_y_z_per_TPa": [15.9, 26.1, 34.3], "longitudinal_sound_speed_km_per_s": 2.7, "transverse_sound_speed_km_per_s": 1.79, "mean_sound_speed_km_per_s": 1.95, "debye_temperature_K": 232, "minimum_lattice_thermal_conductivity_W_per_m_K": 0.56}, "structure": {"cell": {"a": 10.031, "b": 5.087, "c": 10.142, "beta": 103.63}, "sites": [["Sn", "4c", 0.25, 0.25, 0], ["Sn", "4e", 0, 0.2386, 0.25], ["F", "8f", 0.0885, 0.4227, 0.8747], ["F", "8f", 0.14, 0.0665, 0.4917], ["F", "8f", 0.1833, 0.3703, 0.1594]], "relaxed_in": "r²SCAN", "starting_structure": "a guess, made by putting other elements into another crystal's structure, and relaxing or resizing it with learned potentials"}, "ground_state": {"method": "r²SCAN", "program": "dft", "energy_above_hull_meV_per_atom": 0, "magnetic_order": "none"}, "notes_on_the_results": {"notes": ["The crystal is so anisotropic that its polycrystal's shear modulus, and what follows from that, is only a rough guide."]}, "run_times": {"this_property": ["r²SCAN relaxation in a fixed cell for the elastic constants, 9 runs (16 atoms, 72 k-points): from 10 s (4 steps) to 26 s (9 steps) on 16 vCPUs (AMD EPYC), summing to 2.5 min."]}}